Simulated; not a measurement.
{"material": "Pm-3m Ni₃Si(110) on Ia-3 Sc₂O₃(110)", "family": "metals on semiconductors and insulators", "design": {"substrate": "Sc2O3", "film": "Ni3Si", "fit": 1}, "method": "One abrupt interface between two stoichiometric slabs in vacuum, at 0 K, with the film strained to the substrate. Indices are on the axes of each space group's standard setting. Each crystal was relaxed beforehand in r²SCAN+rVV10 in VASP. The learned potential PET-MAD ranked its faces and endings, and with D3 chose the arrangement, and but for magnetic metals and some other magnets set the film's thinning and inner displacements and each slab's far face, which DFT holds as they are. r²SCAN+rVV10 in our DFT code (PAW, 480 eV, dipole correction) relaxed up to 6 Å on each side of the interface, and the same atoms of each slab alone, for up to three pairs of endings. The values are those of the pair with the highest work of separation less the cost of its two cuts, which is the potential's less what the bare slabs gain in DFT. Band edges are those of the unstrained bulk crystals in HSE06, plus any spin–orbit shift from r²SCAN in VASP, lined up by the atoms' potentials in each slab's middle, and followed to the interface along any field there.", "check_against_measurements": {"summary": "The barriers were compared with published measurements on 249 pairs, whatever face was measured and with a pair's two barriers related by its measured gap, and were 0.45 eV off for electrons and 0.53 for holes (root mean square), with the largest misses on wide gaps. Their differences between two substrates under one metal beat predicting none, though for electrons only narrowly without the gaps of over 5 eV, but those between two metals on one substrate didn't: they were 0.44 eV off against 0.38, though 70% of those measured at 0.2 eV or more had the right sign. The works were compared with those of 62 pairs, mostly from liquid drops on ceramics or glass and then raised by 28% (the median by which the solid metals' calculated surface energies exceed their liquids' measured surface tensions), and were 0.76 J/m² too high on average, most of all on nitrides, SiC and diamond, and their differences were worse than predicting none (1.04 against 0.54 J/m²). The dipole is unchecked. Where two metals' barriers were calculated to differ by 0.65 eV or more, the measured difference was typically a third of that, so a ranking of metals is the calculation's, and may not hold in real contacts. The 25 electron barriers that were calculated at 0.6 eV or less, with 1.5 eV or more for holes, were 0.5 eV too low on average. About a fifth of the library was added after this comparison: most of its magnets, ordered alloys and semimetals, every crystal of over 24 atoms, and those with Pr, Nd or a noble gas. Eleven electron barriers with those metals, seven of them Cr's, were then 0.77 eV off, or 0.43 without Cr on BN, which was 2.2 eV too low. Three more were stopped unfinished.", "properties": {"electron barrier": {"bar": "missed, with an error in a change of substrate of 0.63 eV, against a bar of 0.40 and 1.31 for predicting no change", "least_change_taken_as_resolved": "0.65 eV"}, "hole barrier": {"bar": "missed, with an error in a change of substrate of 0.80 eV, against a bar of 0.40 and 1.71 for predicting no change", "least_change_taken_as_resolved": "0.8 eV"}}, "failed": {"a barrier's change between two metals on one substrate": "an error of 0.44 eV, against a bar of 0.40 and 0.38 for predicting no change", "work of separation": "an error in a change of 1.04 J/m², against a bar of 0.45 and 0.54 for predicting no change"}}, "known_limit": "Against measurements of liquid metals on crystals with a gap, this method's works of separation did worse than predicting no change. They are those of ideal, clean faces, and can be many times the measured ones, above all on diamond, SiC and nitrides.", "warnings": ["Only those faces of Sc₂O₃ that have small cells were tried, so it may have one of lower energy.", "Nothing tests how far the two crystals would react in time, or whether this interface could be grown. Other faces, endings or oxygen contents can give very different values."], "substrate": {"formula": "Sc2O3", "space_group": "Ia-3", "lattice_lengths_A": [9.841, 9.841, 9.841], "face": "(110)", "cells_in_the_ending": 1, "outer_planes_before_relaxing": "Sc₃O₃, ScO₃ at 0.4 Å, ScO₃ at 1.8 Å, Sc₃O₂ at 2.1 Å", "on_the_relaxed_bare_face": "each element's outermost atom lies at a depth of 0.0 Å for O and 0.1 Å for Sc", "hse06_gap_eV": 5.69, "r2scan_rvv10_gap_without_spin_orbit_coupling_eV": 4.42, "spin_orbit_coupling_included": false, "bare_ionisation_energy_eV": 6.5, "bare_electron_affinity_eV": 0.82}, "film": {"formula": "Ni3Si", "space_group": "Pm-3m", "lattice_lengths_A": [3.458, 3.458, 3.458], "face": "(110)", "cells_in_the_ending": 1, "outer_planes_before_relaxing": "Ni₂, NiSi at 1.2 Å, Ni₂ at 2.4 Å", "on_the_relaxed_bare_face": "each element's outermost atom lies at a depth of 0.0 Å for Ni and 1.0 Å for Si", "note": "The lattice lengths are the unstrained crystal's, and the bare levels the strained film's.", "bare_work_function_eV": 4.41}, "fit": "4 cells of Ni₃Si(110) on 1 of Sc₂O₃(110), with [1-1-2] along [1-1-1], in 68.5 Å² and 200 atoms; the film is strained by +0.6% and +0.6% in the plane and −0.2% along its normal", "values": {"electron_barrier_eV": 2.15, "hole_barrier_eV": 3.54, "work_of_separation_J_per_m2": 2.39, "shortest_distance_across_A": 1.87, "interface_dipole_eV": 1.45}, "standard_errors": {"work_of_separation_J_per_m2": 0.02, "electron_barrier_eV": 0.01, "hole_barrier_eV": 0.01, "interface_dipole_eV": 0.06, "shortest_distance_across_A": 0.01}, "definitions": {"electron_barrier_eV": "The substrate's conduction edge less the Fermi level.", "hole_barrier_eV": "The Fermi level less the substrate's valence edge.", "work_of_separation_J_per_m2": "The energy to part the interface into two relaxed slabs, with the film still strained.", "shortest_distance_across_A": "The shortest distance between an atom of the substrate and one of the film.", "interface_dipole_eV": "How far joining raises the film's levels against the substrate's, from where a common vacuum level puts them.", "standard_errors": "Rough allowances for tied endings, a field in a slab, charge in r²SCAN's bands or a semimetal's gap on the k-mesh. They aren't statistical, and leave out the method's own error."}, "search": ["the learned potential PET-MAD, with D3's dispersion, relaxed 64 placings of 6 pairs of endings, and has a work of separation of 2.47 J/m² for this one", "Sc₂O₃ ends, before relaxing and in one cell of its face, in Sc₃O₃, ScO₃ at 0.4 Å, ScO₃ at 1.8 Å, Sc₃O₂ at 2.1 Å", "Ni₃Si ends, before relaxing and in one cell of its face, in Ni₂, NiSi at 1.2 Å, Ni₂ at 2.4 Å"], "other_endings": ["in the same DFT with Sc₂O₃ ending in ScO₃, Sc₃O₂ at 0.4 Å, O at 0.6 Å, Sc₃O₃ at 2.0 Å, which ranks 0.04 J/m² behind: electron barrier 2.12 eV, hole barrier 3.57 eV, dipole +1.33 eV and work of separation 2.35 J/m², with a bare ionisation energy of 6.65 eV for Sc₂O₃ and Ni–O nearest across (its joined cell's furthest atom, of Ni, moved 0.27 Å)", "in the same DFT with Sc₂O₃ ending in ScO₃, Sc₃O₂ at 0.4 Å, O at 0.6 Å, Sc₃O₃ at 2.0 Å and Ni₃Si ending in NiSi, Ni₂ at 1.2 Å, NiSi at 2.4 Å, which ranks 0.39 J/m² behind: electron barrier 1.65 eV, hole barrier 4.03 eV, dipole +2.09 eV and work of separation 1.99 J/m², with a bare ionisation energy of 6.65 eV for Sc₂O₃, a bare work function of 4.71 eV for Ni₃Si and Si–O nearest across (its joined cell's furthest atom, of Si, moved 0.32 Å)", "another pair of endings ties with the first, in this ranking or in the potential's alone, so its values could have come first"], "bonding": "shortest distance across 1.87 Å (Ni–O, the film's atom first); contacts within 1.17 times their covalent radii and 0.7 Å of both atoms' shortest: Ni–O 8.8 per nm² at 1.87–1.97 Å, Ni–Sc 13.1 per nm² at 2.66–3.34 Å", "structure": {"cell_A": [[8.523, 0.0, 0.0], [-2.841, 8.035, 0.0], [0.0, 0.0, 46.08]], "symbols": "O Sc O O Sc Sc O Sc O O Sc O O O Sc Sc O O O Sc O Sc O O Sc Sc O Sc O O Sc O O O Sc Sc O O O Sc O Sc O O Sc Sc O Sc O O Sc O O O Sc Sc O O O Sc O Sc O O Sc Sc O Sc O O Sc O O O Sc Sc O O O Sc O Sc O O Sc Sc O Sc O O Sc O O O Sc Sc O O O Sc O Sc O O Sc Sc O Sc O O Sc O O O Sc Sc O O O Sc Ni Si Ni Ni Ni Si Ni Ni Ni Si Ni Ni Ni Si Ni Ni Ni Si Ni Ni Ni Si Ni Ni Ni Si Ni Ni Ni Si Ni Ni Ni Si Ni Ni Ni Si Ni Ni Ni Si Ni Ni Ni Si Ni Ni Ni Si Ni Ni Ni Si Ni Ni Ni Si Ni Ni Ni Si Ni Ni Ni Si Ni Ni Ni Si Ni Ni Ni Si Ni Ni Ni Si Ni Ni", "substrate_atoms": 120, "positions_from_the_learned_potential_A": [[5.07, 3.94, 7.06], [1.15, 2.23, 7.31], [7.68, 1.97, 7.14], [2.6, 6.44, 7.27], [1.4, 8.0, 7.5], [7.05, 4.0, 7.48], [3.16, 1.71, 7.29], [4.49, 5.79, 7.65], [-1.93, 6.01, 7.64], [0.7, 4.11, 7.62], [4.39, 2.84, 8.65], [0.42, 7.02, 8.89], [0.93, 1.19, 8.97], [5.23, 0.88, 8.95], [7.3, 1.27, 9.05], [1.64, 5.3, 8.96], [4.75, 7.26, 9.21], [6.46, 3.25, 9.25], [3.64, 4.73, 9.19], [-1.66, 7.12, 9.3], [0.83, 4.02, 10.45], [4.04, 0.14, 10.59], [3.5, 2.23, 10.53], [6.35, 5.68, 10.74], [1.42, 2.01, 10.83], [4.25, 6.02, 10.81], [2.17, 6.35, 10.85], [-1.21, 3.86, 11.05], [7.85, 1.78, 11.05], [-0.8, 8.02, 11.12], [1.62, 4.88, 12.27], [4.86, 7.31, 12.36], [4.86, 0.72, 12.36], [3.78, 4.79, 12.43], [4.06, 2.73, 12.52], [-1.62, 6.74, 12.52], [6.09, 3.15, 12.61], [1.9, 2.82, 12.68], [-0.41, 5.01, 12.69], [6.9, 1.15, 12.77], [-0.67, 7.93, 13.94], [4.06, 6.17, 14.01], [1.9, 5.99, 14.01], [-0.41, 2.16, 14.19], [-1.42, 4.02, 14.26], [4.26, 0.0, 14.26], [6.09, 5.88, 14.34], [1.62, 1.87, 14.51], [3.78, 2.05, 14.51], [6.35, 0.1, 14.58], [-1.22, 6.89, 15.75], [6.09, 3.02, 15.84], [3.78, 5.22, 15.84], [-0.41, 4.89, 15.91], [1.62, 5.31, 16.0], [7.31, 1.29, 16.0], [1.9, 3.25, 16.09], [0.82, 7.31, 16.16], [0.82, 0.73, 16.17], [4.06, 3.16, 16.25], [3.66, 8.03, 17.42], [6.9, 4.16, 17.49], [-2.17, 6.26, 17.49], [3.51, 1.68, 17.67], [4.26, 6.03, 17.74], [1.42, 2.01, 17.74], [-0.67, 2.34, 17.81], [1.62, 7.89, 17.99], [2.17, 5.8, 17.99], [4.86, 4.02, 18.06], [7.31, 0.86, 19.23], [2.02, 3.29, 19.32], [-0.82, 4.74, 19.32], [0.94, 0.77, 19.39], [-1.62, 6.74, 19.48], [4.06, 2.73, 19.48], [0.41, 7.17, 19.57], [4.74, 6.84, 19.64], [5.27, 1.0, 19.64], [1.22, 5.17, 19.73], [5.01, 3.92, 20.9], [1.22, 2.15, 20.97], [7.58, 1.97, 20.97], [2.43, 6.17, 21.15], [4.26, 0.0, 21.22], [-1.42, 4.02, 21.22], [3.25, 1.86, 21.29], [4.46, 5.88, 21.47], [-1.9, 6.07, 21.47], [0.67, 4.12, 21.54], [4.46, 2.87, 22.68], [0.41, 7.04, 22.82], [0.94, 1.16, 22.78], [5.27, 0.86, 22.88], [7.3, 1.27, 22.9], [1.63, 5.31, 22.93], [4.73, 7.26, 23.06], [6.5, 3.29, 23.11], [3.66, 4.74, 23.13], [-1.64, 7.16, 23.16], [0.83, 4.01, 24.36], [4.06, 0.12, 24.45], [3.51, 2.2, 24.41], [6.33, 5.71, 24.61], [1.42, 1.99, 24.65], [4.23, 6.0, 24.72], [2.17, 6.35, 24.77], [-1.23, 3.89, 24.9], [7.87, 1.76, 24.87], [2.03, 0.0, 25.05], [1.61, 4.83, 26.12], [4.88, 7.28, 26.29], [4.87, 0.74, 26.3], [3.7, 4.74, 26.28], [4.04, 2.72, 26.34], [-1.64, 6.77, 26.33], [6.11, 3.1, 26.35], [1.89, 2.77, 26.48], [-0.39, 5.17, 26.45], [6.87, 1.11, 26.48], [7.01, 0.94, 39.02], [-0.09, 2.95, 38.93], [-0.81, 4.95, 37.94], [6.31, 2.96, 37.94], [-0.09, 2.95, 36.63], [7.01, 0.94, 36.68], [6.3, 2.94, 35.46], [-0.8, 4.96, 35.46], [7.01, 0.94, 34.25], [-0.09, 2.95, 34.25], [-0.79, 4.96, 33.04], [6.29, 2.95, 33.04], [-0.11, 2.93, 31.83], [7.0, 0.95, 31.82], [6.26, 2.98, 30.61], [-0.79, 4.93, 30.61], [7.01, 1.01, 29.4], [-0.13, 2.94, 29.38], [-0.68, 4.94, 28.28], [6.23, 3.08, 28.25], [-1.51, 6.97, 39.02], [2.75, 0.94, 38.93], [2.03, 2.94, 37.94], [0.62, 0.95, 37.94], [2.75, 0.94, 36.63], [-1.51, 6.97, 36.68], [0.62, 0.94, 35.46], [2.04, 2.95, 35.46], [-1.51, 6.97, 34.25], [2.75, 0.94, 34.25], [2.03, 2.95, 33.05], [0.62, 0.94, 33.05], [2.76, 0.95, 31.83], [-1.51, 6.96, 31.82], [0.61, 0.92, 30.67], [2.01, 2.96, 30.64], [-1.53, 6.96, 29.4], [2.76, 0.94, 29.38], [1.96, 2.94, 28.31], [0.66, 0.97, 28.32], [4.17, 2.95, 39.02], [5.59, 4.96, 38.93], [4.87, 6.96, 37.94], [3.47, 4.97, 37.94], [5.59, 4.96, 36.63], [4.17, 2.95, 36.68], [3.46, 4.95, 35.46], [4.88, 6.97, 35.46], [4.17, 2.95, 34.25], [5.59, 4.96, 34.25], [4.87, 6.98, 33.03], [3.47, 4.95, 33.03], [5.61, 4.98, 31.83], [4.17, 2.94, 31.82], [3.52, 4.93, 30.59], [4.85, 6.98, 30.58], [4.12, 2.88, 29.43], [5.63, 5.03, 29.36], [4.84, 7.04, 28.19], [3.6, 4.93, 28.2], [1.33, 4.96, 39.02], [2.75, 6.97, 38.93], [4.87, 0.93, 37.94], [0.62, 6.98, 37.94], [2.75, 6.97, 36.63], [1.33, 4.96, 36.68], [0.62, 6.96, 35.46], [4.88, 0.94, 35.46], [1.33, 4.96, 34.25], [2.75, 6.97, 34.25], [4.89, 0.94, 33.03], [0.62, 6.97, 33.05], [2.74, 6.94, 31.82], [1.34, 4.95, 31.83], [0.59, 6.96, 30.66], [4.9, 0.9, 30.6], [1.41, 5.0, 29.45], [2.77, 6.92, 29.34], [4.85, 0.84, 28.24], [0.62, 6.99, 28.31]], "relaxed_positions_A": [[5.07, 3.94, 7.06], [1.15, 2.23, 7.31], [7.68, 1.97, 7.14], [2.6, 6.44, 7.27], [1.4, 8.0, 7.5], [7.05, 4.0, 7.48], [3.16, 1.71, 7.29], [4.49, 5.79, 7.65], [-1.93, 6.01, 7.64], [0.7, 4.11, 7.62], [4.39, 2.84, 8.65], [0.42, 7.02, 8.89], [0.93, 1.19, 8.97], [5.23, 0.88, 8.95], [7.3, 1.27, 9.05], [1.64, 5.3, 8.96], [4.75, 7.26, 9.21], [6.46, 3.25, 9.25], [3.64, 4.73, 9.19], [-1.66, 7.12, 9.3], [0.83, 4.02, 10.45], [4.04, 0.14, 10.59], [3.5, 2.23, 10.53], [6.35, 5.68, 10.74], [1.42, 2.01, 10.83], [4.25, 6.02, 10.81], [2.17, 6.35, 10.85], [-1.21, 3.86, 11.05], [7.85, 1.78, 11.05], [-0.8, 8.02, 11.12], [1.62, 4.88, 12.27], [4.86, 7.31, 12.36], [4.86, 0.72, 12.36], [3.78, 4.79, 12.43], [4.06, 2.73, 12.52], [-1.62, 6.74, 12.52], [6.09, 3.15, 12.61], [1.9, 2.82, 12.68], [-0.41, 5.01, 12.69], [6.9, 1.15, 12.77], [-0.67, 7.93, 13.94], [4.06, 6.17, 14.01], [1.9, 5.99, 14.01], [-0.41, 2.16, 14.19], [-1.42, 4.02, 14.26], [4.26, 0.0, 14.26], [6.09, 5.88, 14.34], [1.62, 1.87, 14.51], [3.78, 2.05, 14.51], [6.35, 0.1, 14.58], [-1.22, 6.89, 15.75], [6.09, 3.02, 15.84], [3.78, 5.22, 15.84], [-0.41, 4.89, 15.91], [1.62, 5.31, 16.0], [7.31, 1.29, 16.0], [1.9, 3.25, 16.09], [0.82, 7.31, 16.16], [0.82, 0.73, 16.17], [4.06, 3.16, 16.25], [3.66, 8.03, 17.42], [6.9, 4.16, 17.49], [-2.17, 6.26, 17.49], [3.51, 1.68, 17.67], [4.26, 6.03, 17.74], [1.42, 2.01, 17.74], [-0.67, 2.34, 17.81], [1.62, 7.89, 17.99], [2.17, 5.8, 17.99], [4.86, 4.02, 18.06], [7.31, 0.86, 19.23], [2.02, 3.29, 19.32], [-0.82, 4.74, 19.32], [0.94, 0.77, 19.39], [-1.62, 6.74, 19.48], [4.06, 2.73, 19.48], [0.41, 7.17, 19.57], [4.74, 6.84, 19.64], [5.27, 1.0, 19.64], [1.22, 5.17, 19.73], [5.01, 3.92, 20.9], [1.22, 2.15, 20.97], [7.58, 1.97, 20.97], [2.43, 6.17, 21.15], [4.26, 0.0, 21.22], [-1.42, 4.02, 21.22], [3.25, 1.86, 21.29], [4.46, 5.88, 21.47], [-1.9, 6.07, 21.47], [0.67, 4.12, 21.54], [4.47, 2.86, 22.71], [0.41, 7.04, 22.8], [0.94, 1.16, 22.77], [5.27, 0.85, 22.87], [7.3, 1.27, 22.93], [1.63, 5.31, 22.95], [4.73, 7.26, 23.04], [6.5, 3.29, 23.1], [3.65, 4.73, 23.11], [-1.64, 7.16, 23.19], [0.85, 4.0, 24.35], [4.06, 0.12, 24.47], [3.51, 2.2, 24.41], [6.33, 5.71, 24.6], [1.42, 1.99, 24.66], [4.23, 5.99, 24.73], [2.16, 6.35, 24.76], [-1.22, 3.88, 24.92], [7.87, 1.76, 24.88], [2.02, -0.0, 25.06], [1.61, 4.82, 26.13], [4.85, 7.27, 26.26], [4.84, 0.72, 26.32], [3.7, 4.72, 26.26], [4.03, 2.71, 26.38], [-1.67, 6.76, 26.35], [6.1, 3.1, 26.33], [1.87, 2.74, 26.5], [-0.38, 5.16, 26.43], [6.86, 1.1, 26.51], [7.04, 0.99, 39.05], [-0.06, 3.0, 38.96], [-0.78, 5.0, 37.96], [6.33, 3.01, 37.96], [-0.06, 3.0, 36.65], [7.04, 0.99, 36.71], [6.33, 2.99, 35.49], [-0.77, 5.01, 35.49], [7.04, 0.99, 34.27], [-0.06, 3.0, 34.27], [-0.76, 5.01, 33.06], [6.31, 3.0, 33.06], [-0.09, 2.98, 31.85], [7.04, 1.0, 31.84], [6.3, 3.04, 30.62], [-0.76, 4.99, 30.63], [7.05, 1.06, 29.41], [-0.12, 2.99, 29.41], [-0.67, 4.98, 28.29], [6.24, 3.1, 28.25], [-1.48, 7.02, 39.05], [2.78, 0.99, 38.96], [2.06, 2.99, 37.96], [0.65, 1.0, 37.96], [2.78, 0.99, 36.65], [-1.48, 7.02, 36.71], [0.64, 0.99, 35.49], [2.07, 3.0, 35.49], [-1.48, 7.02, 34.27], [2.78, 0.99, 34.27], [2.06, 3.0, 33.08], [0.66, 0.98, 33.07], [2.8, 1.01, 31.84], [-1.49, 7.01, 31.84], [0.65, 0.97, 30.67], [2.03, 3.02, 30.67], [-1.5, 7.01, 29.39], [2.78, 0.99, 29.41], [1.99, 2.98, 28.34], [0.69, 1.02, 28.31], [4.2, 3.0, 39.05], [5.62, 5.01, 38.96], [4.9, 7.01, 37.96], [3.49, 5.02, 37.96], [5.62, 5.01, 36.65], [4.2, 3.0, 36.71], [3.48, 5.0, 35.49], [4.91, 7.02, 35.49], [4.2, 3.0, 34.27], [5.62, 5.01, 34.27], [4.9, 7.03, 33.05], [3.49, 4.99, 33.05], [5.64, 5.04, 31.85], [4.19, 2.99, 31.85], [3.56, 4.99, 30.6], [4.88, 7.03, 30.59], [4.15, 2.92, 29.48], [5.66, 5.07, 29.36], [4.86, 7.08, 28.21], [3.6, 4.96, 28.21], [1.36, 5.01, 39.05], [2.78, 7.02, 38.96], [4.9, 0.98, 37.96], [0.65, 7.03, 37.96], [2.78, 7.02, 36.65], [1.36, 5.01, 36.71], [0.64, 7.01, 35.49], [4.91, 0.99, 35.49], [1.36, 5.01, 34.27], [2.78, 7.02, 34.27], [4.92, 0.99, 33.05], [0.65, 7.02, 33.07], [2.77, 6.98, 31.83], [1.37, 5.01, 31.84], [0.61, 7.02, 30.68], [4.94, 0.94, 30.63], [1.43, 5.06, 29.46], [2.8, 6.96, 29.36], [4.88, 0.89, 28.27], [0.65, 7.04, 28.33]], "largest_force_eV_per_A": 0.065}, "run_times": ["structure search with the learned potential PET-MAD and D3 (200 atoms): 586 s on 16 vCPUs (AMD EPYC).", "r²SCAN+rVV10 potentials and edges of a bulk crystal in our DFT code (40 atoms): 10 s on 16 vCPUs (Intel Xeon).", "HSE06 band edges of a bulk crystal in our DFT code (40 atoms): 41 s on 60 vCPUs (AMD EPYC).", "r²SCAN+rVV10 relaxation of a slab in our DFT code, 7 runs (80 to 200 atoms): 47 to 1,271 s each on 16 vCPUs (AMD EPYC, Intel Xeon).", "r²SCAN+rVV10 single point of a slab in our DFT code, 7 runs (80 to 200 atoms): 44 to 1,374 s each on 16 vCPUs (AMD EPYC, Intel Xeon)."]}